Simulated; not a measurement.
{"formula": "CuCmS2", "space_group": "P2_1/c", "property": "effective masses", "method": {"name": "r²SCAN without spin–orbit coupling or phonons, as the bare bands' conductivity masses, averaged over each edge's carriers at 300 K", "program": "The DFT code and BoltzTraP2 26.3.1", "known_error": "We have no test on magnets or on f bands, whose masses depend strongly on the functional."}, "notes": ["A carrier's mass is the harmonic mean over directions.", "The distance to the next band is the least at one k-point, among the states within 0.1 eV of the edge.", "The moments are held in their order, which a real crystal may have lost at 300 K. Another order, even of nearly the same energy, can halve or double a heavy mass.", "In reality an actinide's 5f bands are much changed by spin–orbit coupling and by correlation, which are left out, so the figures for any edge that is made of them are only a rough guide.", "The remaining notes are on the crystal's structure and ground state.", "Nearly all the compounds of Cm from which the hull is built are copies of like elements' compounds, so a missing competing phase is likelier than usual.", "The gap in r²SCAN is typically 20 to 30% too narrow, by our tests.", "r²SCAN can choose the wrong magnetic order, or give one to a crystal that really has none."], "values": {"electron_mass_mₑ": 0.73, "electron_masses_by_direction_mₑ": {"along b": 0.55, "at 16° from the normal to the ab plane": 0.56, "at 16° from a": 2.1}, "electron_density_of_states_mass_mₑ": 0.73, "effective_density_of_conduction_states_at_300_K_per_cm3": 1.6e+19, "conduction_bottom_at": "Γ", "distance_to_the_next_conduction_band_of_its_spin_eV": 0.4, "hole_mass_mₑ": 0.74, "hole_masses_by_direction_mₑ": {"at 6° from [101]": 0.36, "at 9° from [10−1]": 1.3, "along b": 2.0}, "hole_density_of_states_mass_mₑ": 1.0, "effective_density_of_valence_states_at_300_K_per_cm3": 2.6e+19, "valence_top_at": "Γ", "distance_to_the_next_valence_band_of_its_spin_eV": 0.0}, "structure": {"cell": {"a": 6.463, "b": 7.107, "c": 6.799, "beta": 97.69}, "sites": [["Cu", "4e", 0.079, 0.1578, 0.0538], ["Cm", "4e", 0.3082, 0.5513, 0.1982], ["S", "4e", 0.0879, 0.6155, 0.7781], ["S", "4e", 0.4178, 0.2259, 0.0021]], "relaxed_in": "r²SCAN", "starting_structure": "a guess, made by putting other elements into another crystal's structure, with its cell estimated from like compounds, by learned potentials and a fit to DFT's volumes"}, "ground_state": {"method": "r²SCAN", "program": "dft", "energy_above_hull_meV_per_atom": 0, "magnetic_order": "antiferromagnetic"}, "run_times": {"this_property": ["r²SCAN single point with band energies, 6 runs (16 atoms, 126 k-points, spin-polarised): from 1.9 min (bands at 55 k-points) to 7.9 min (bands at 221 k-points) on 16 vCPUs, summing to 30 min.", "BoltzTraP2, band interpolation and Boltzmann transport (16 atoms, 14 bands, 790 irreducible k-points): 44 s on 4 vCPUs (AMD EPYC).", "Together these used 8.2 vCPU-hours."]}}